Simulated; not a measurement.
{"material": "amorphous Si₁₄Ga₆Te₈₀", "family": "chalcogenide glasses", "design": {"Ge": 0, "As": 0, "Sb": 0, "Si": 14, "Ga": 6, "chalcogens": {"Te": 100}}, "nominal_atomic_percent": {"Si": 14, "Ga": 6, "Te": 80.0}, "method": "One small cell of this glass, which a learned potential quenched from the melt. r²SCAN-D3 in the DFT code relaxed the atoms without spin, in a cell whose volume the potential had set, and HSE06 was run on the result. A gap lies between a cell's highest filled and lowest empty levels at Γ. The gap without tail states leaves about four orbitals per hundred atoms out of each band. The formation energy is from the elements' crystals, with no correction. The quench is many orders of magnitude faster than any real melt's, and the glass has no hydrogen or pores, so a deposited film may be denser or lighter. This composition may crystallise or unmix when it is really melted. In tests r²SCAN-D3 lowered the potential's resting cells by 20 to 75 meV/atom, so the potential's structures are approximate.", "check_against_measurements": "None of these values has been checked against measurements.", "atoms_in_the_cell": {"Ga": 4, "Si": 11, "Te": 62}, "shows_crystalline_order": false, "formation_energy_ev_per_atom": 0.014, "r2scan_gap_ev": 0.283, "r2scan_gap_without_tail_states_ev": 1.094, "hse06_gap_ev": 0.408, "hse06_gap_without_tail_states_ev": 1.458, "relaxation": {"converged": true, "steps": 24, "energy_change_ev": -2.296, "largest_force_left_ev_per_angstrom": 0.065}, "structure_from_the_learned_potential": {"cubic_cell_side_angstrom": 14.08, "positions_angstrom": {"Ga": [[13.74, 9.207, 11.364], [11.297, 0.432, 2.122], [11.727, 8.413, 0.435], [13.35, 11.755, 0.528]], "Si": [[8.855, 1.979, 10.736], [5.997, 3.315, 13.104], [7.264, 13.563, 9.477], [9.471, 3.256, 4.282], [9.994, 6.71, 3.174], [8.237, 13.908, 5.78], [0.093, 11.823, 9.344], [8.312, 7.079, 8.082], [8.098, 6.966, 4.483], [2.165, 4.355, 7.318], [1.538, 0.691, 7.562]], "Te": [[8.45, 12.261, 3.863], [5.221, 9.027, 8.752], [12.092, 11.043, 10.523], [12.073, 7.242, 8.129], [2.254, 8.78, 3.164], [0.089, 1.697, 5.743], [0.702, 3.27, 11.936], [7.127, 1.943, 8.891], [3.333, 2.324, 8.254], [0.392, 0.223, 9.777], [2.491, 12.63, 6.633], [4.302, 4.267, 11.454], [2.846, 12.444, 1.04], [8.344, 3.855, 12.335], [10.072, 5.282, 7.963], [3.52, 4.907, 5.233], [13.467, 1.845, 1.695], [12.224, 2.396, 12.58], [1.829, 10.275, 10.327], [9.022, 5.838, 0.983], [11.569, 12.941, 4.242], [11.454, 4.857, 4.073], [5.888, 6.449, 7.783], [5.749, 0.799, 13.55], [6.22, 7.952, 3.143], [0.113, 9.245, 14.014], [13.828, 11.633, 3.175], [5.748, 11.421, 4.164], [5.092, 12.394, 10.021], [0.83, 5.642, 13.401], [6.2, 8.494, 11.297], [13.747, 4.032, 7.228], [6.613, 11.456, 0.253], [7.805, 8.975, 0.821], [11.198, 2.526, 9.99], [1.711, 4.597, 3.166], [9.998, 9.742, 13.03], [1.239, 7.978, 7.158], [8.741, 8.698, 6.209], [6.053, 1.109, 5.686], [3.455, 6.536, 12.807], [14.034, 11.527, 6.84], [11.628, 5.856, 14.004], [4.951, 13.973, 3.44], [3.413, 9.004, 5.702], [4.029, 0.458, 11.428], [7.439, 4.58, 5.115], [8.827, 13.649, 11.471], [0.958, 13.194, 13.258], [9.127, 1.951, 2.161], [0.157, 7.035, 3.595], [3.426, 2.684, 1.655], [4.17, 10.421, 13.629], [8.386, 12.212, 7.684], [10.09, 1.564, 6.088], [5.638, 4.315, 1.323], [11.26, 8.875, 2.978], [12.842, 6.828, 10.716], [1.186, 0.259, 3.117], [2.389, 6.233, 9.005], [10.953, 12.684, 0.263], [8.789, 8.018, 10.396]]}}, "structure_relaxed_by_dft": {"cubic_cell_side_angstrom": 14.08, "positions_angstrom": {"Ga": [[13.84, 9.182, 11.421], [11.088, 0.382, 2.129], [11.829, 8.18, 0.522], [13.298, 11.878, 0.437]], "Si": [[8.816, 2.479, 10.842], [5.767, 3.39, 13.379], [7.404, 0.013, 9.444], [9.488, 3.22, 4.141], [10.079, 6.706, 3.326], [8.057, 13.746, 5.734], [0.159, 11.648, 9.289], [8.273, 6.857, 8.041], [8.133, 7.003, 4.534], [2.157, 4.282, 7.369], [1.452, 0.62, 7.519]], "Te": [[8.382, 12.072, 3.86], [5.326, 8.623, 8.707], [12.079, 10.781, 10.266], [11.434, 7.654, 8.751], [3.32, 7.804, 3.017], [14.058, 1.736, 5.745], [0.709, 3.131, 12.088], [7.336, 2.446, 8.779], [3.302, 2.213, 8.254], [0.236, 0.083, 9.671], [2.453, 12.599, 6.507], [4.207, 4.267, 11.543], [2.964, 12.173, 1.002], [8.08, 4.099, 12.597], [10.218, 5.261, 7.741], [3.449, 4.672, 5.187], [13.379, 1.785, 1.837], [12.33, 2.066, 12.709], [1.93, 10.217, 10.353], [9.038, 5.964, 1.155], [11.479, 13.272, 4.448], [11.509, 4.771, 4.143], [5.899, 6.024, 8.004], [5.206, 0.955, 13.828], [6.48, 8.198, 3.081], [0.05, 9.344, 14.053], [13.675, 11.764, 3.143], [5.611, 11.478, 3.652], [5.169, 13.002, 9.73], [0.673, 5.6, 13.353], [6.156, 8.358, 11.356], [13.787, 3.981, 7.404], [7.005, 11.539, 13.944], [7.963, 8.885, 0.36], [11.147, 3.249, 10.371], [1.27, 4.344, 3.55], [10.218, 9.435, 12.917], [1.38, 7.908, 6.961], [8.497, 8.699, 6.346], [5.773, 0.729, 5.871], [4.069, 6.858, 12.552], [14.048, 11.444, 6.789], [11.647, 5.597, 0.142], [4.987, 0.096, 3.298], [3.48, 8.989, 5.618], [3.932, 0.753, 11.378], [7.463, 4.556, 5.034], [8.717, 0.076, 11.585], [1.091, 13.282, 13.39], [9.031, 1.991, 2.022], [0.67, 7.085, 3.013], [2.83, 2.981, 1.472], [4.474, 10.821, 13.148], [8.534, 12.478, 7.867], [9.974, 1.419, 5.95], [5.345, 4.245, 1.646], [11.291, 8.853, 3.026], [13.168, 6.66, 11.075], [1.041, 0.061, 3.191], [2.383, 6.24, 8.923], [10.83, 12.647, 0.268], [8.992, 7.659, 10.35]]}}, "run_times": ["a learned potential's quench at 0.5 K/ps in LAMMPS, 4 melts to a run, 4 runs (400 atoms): 4,677 to 5,269 s each on 4 vCPUs (AMD EPYC).", "a learned potential's quench of 6 small cells in LAMMPS (78 atoms): 196 s on 4 vCPUs (AMD EPYC).", "r²SCAN-D3 relaxation, 6 runs (77 to 81 atoms): 184 to 1,385 s each on 16 vCPUs (AMD EPYC, Intel Xeon).", "r²SCAN-D3 single point, 6 runs (77 to 81 atoms): 8 to 18 s each on 16 vCPUs (AMD EPYC, Intel Xeon).", "HSE06 single point, 6 runs (77 to 81 atoms): 42 to 96 s each on 16 vCPUs (AMD EPYC, Intel Xeon)."]}